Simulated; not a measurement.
{"property": "binding of a point defect to a dislocation", "host": "W", "host_structure": "bcc", "dislocation": "1/2⟨111⟩ screw dislocation", "burgers_vector": "1/2⟨111⟩, 2.73 Å long", "line": "⟨111⟩", "defect": "Co in place of W", "series": ["Substitutes for W, and its vacancy, at the 1/2⟨111⟩ screw dislocation in W, by defect", "Co in place of W at the dislocations of W, by dislocation", "Substitutional Co at the 1/2⟨111⟩ screw dislocation in bcc elements, by host"], "definition": "The defect's energy in the perfect crystal less that at its best place found at the core, each over the same cell without it, so that a positive value means attraction. The defect is defined by the atoms added and removed, and may take any shape.", "cell": "A periodic cell of 693 atoms, 8.2 Å long along the line, has two straight dislocations of opposite sign. Each lies 24 Å from the nearest other, and the cell was strained to cancel its mean normal stresses across the line, which leaves shear stresses of up to 0.2 GPa. One dislocation takes the defect.", "method": "Plane-wave PAW DFT in our DFT code, at 0 K, with no vibrations or spin–orbit coupling. Every run has a cutoff of 330 eV (the middle of its fade, and below the program's default for many elements), with our DFT code's larger frozen core for W, and Gaussian smearing of 0.25 eV. PBEsol relaxed the structures, at its own lattice. The values in r²SCAN and RPBE are single points on those, scaled to each one's own volume. Each supercell's energy follows our DFT code's search for lower electronic states, magnetic ones included. The reference is a perfect supercell of 216 atoms with the same length along the line. Forces are under 0.02 eV/Å, with the atoms over 11 Å across the line from the defect held, on a 1×1×2 k-mesh that is shifted by a quarter step. Half-shifted meshes of 2×2×6 and 3×3×8 in the two cells, run from the same moments with no new search, change PBEsol's binding by -0.04 eV, which is added to each method's value. They also decide between places within 0.08 eV.", "search": "At the core the learned potential PET-OMat made 22 relaxations, from unlike sites and from random leaps. DFT relaxed 5 structures: the lowest of those and some sites picked for their strain or bonding. The perfect crystal was searched likewise, with 1 in DFT.", "known_errors": "This kind of calculation narrowly missed its check against measurements. r²SCAN gave 9 of 13 bindings within a factor of 1.5 (median error 18%), while H in Al, N in Fe, O in Ta and Ag in Al were 36 to 70% too weak. Differences between like cases had 13 of 16 signs right, but a median error of 53%, where 50% was allowed. That covers only the hosts Al, Fe, Ni, Cu, Ag, Ta and W. In a test with embedded-atom potentials, this cell bound a vacancy 0% more strongly in W and 6% more strongly in Fe than a cell over twice as wide. In 5 DFT repeats, a line at least half as long again changed the binding by 0.015 eV (3%) on average. In 11 random cases, a search twice as wide and from another seed changed none by over 0.03 eV (3%). On nine bindings in Al, Cu, Mo and W, eight of them in smaller cells, r²SCAN in VASP differed by 0.012 eV (2%) on average, and by at most 0.035 eV (9%). On 27 in Al, Nb and Ta it differed by 0.029 eV (4%) on average, and most for Fe, whose moments differed too: by 0.12 eV (14%) in Ta, and by 0.23 eV in Nb, where our DFT code found no binding. In 58 tests of r²SCAN, PBEsol and RPBE on small cells, these settings gave forces within 0.5% of those at 600 eV with the default cores.", "doubts": ["Some of these results are doubtful; see the notes after them."], "binding_energy_eV": {"PBEsol": 0.89, "r²SCAN": 0.5, "RPBE": 0.7}, "agreement": "All find attraction. They span 0.39 eV, or 56% of their mean size.", "by_place": {"about": "PBEsol's binding at each unlike place that it relaxed, on the relaxations' mesh, plus the finer meshes' change of the best place's binding. So the other rows can be 0.1 eV off.", "columns": ["x from the core's middle (Å)", "y", "the clean site's volume (% over the crystal's)", "nearest atoms", "binding (eV)"], "rows": [[-0.2, 1.6, 3.4, "11 W at 2.54–3.05 Å", 0.89], [0.0, 1.6, 3.4, "10 W at 2.61–2.96 Å", 0.85], [2.8, 1.6, 1.4, "12 W at 2.53–3.05 Å", 0.66], [-14.2, -9.7, 0.1, "14 W at 2.71–3.14 Å", 0.0], [-12.9, -12.0, 0.1, "14 W at 2.72–3.13 Å", 0.0, "between the dislocations"]]}, "structures_in_PBEsol": {"about": "Of the main states. Atoms are given in Å from the guest, with z along the line, and at the core y normal to {110}. The crystal's nearest neighbours are 2.73 Å apart. A Löwdin charge depends on its basis, and suits only a comparison of the two places.", "clean_core": {"atoms_unlike_the_crystal's_by_common_neighbour_analysis_in_2.73_ang_of_line": {"other": 3}}, "at_the_core": {"ang_from_the_core's_middle": 1.6, "clean_site's_Voronoi_volume_percent_over_the_crystal's": 3.4, "nearest_atoms": "11 W at 2.54–3.05 Å", "ang_off_its_site": 0.4, "host_atoms_that_moved_over_0.3_bonds": 0, "Lowdin_charge_e": 0.38, "moment_added_to_the_cell_muB": 0.0, "atoms": ["Co 0.00 0.00 0.00", "W -2.44 -0.11 -0.70", "W -1.15 2.11 0.82", "W 0.15 -0.11 2.62", "W 0.16 -0.16 -2.68", "W 2.71 -0.14 -0.09", "W 1.45 -2.33 0.45", "W -1.09 -2.33 -1.18", "W 1.44 2.07 1.33", "W 1.45 2.07 -1.40", "W -1.13 -2.37 1.54", "W -1.14 2.10 -1.90", "W -2.45 -0.12 2.02", "W 1.53 -2.45 -2.31", "W 2.83 -0.14 2.68", "W 2.84 -0.16 -2.80"]}, "in_the_perfect_crystal": {"nearest_atoms": "14 W at 2.72–3.12 Å", "ang_off_its_site": 0.0, "host_atoms_that_moved_over_0.3_bonds": 0, "Lowdin_charge_e": 0.51, "moment_added_to_the_cell_muB": 2.2, "guest's_Hirshfeld_moment_muB": 1.48, "atoms": ["Co 0.00 0.00 0.00", "W -1.28 -2.22 0.91", "W 1.28 2.22 -0.91", "W -2.56 0.00 -0.91", "W 2.56 0.00 0.91", "W 1.28 -2.22 -0.91", "W -1.28 2.22 0.91", "W 0.00 0.00 -2.72", "W 0.00 0.00 2.72", "W -1.27 2.21 -1.80", "W 1.27 -2.20 1.80", "W -1.27 -2.21 -1.80", "W 2.55 0.00 -1.81", "W -2.55 0.00 1.81", "W 1.27 2.21 1.81"]}}, "notes_on_the_results": {"doubts": ["The defect's moment at the core is 1.8 μB in r²SCAN, but its structure was relaxed with 0.0."]}, "run_times": ["PBEsol relaxation of the host alone in the dipole's cell, with a search for lower electronic states, in our DFT code (693 atoms): 180 s on one H200.", "a search of a defect's sites and shapes, with the learned potential PET-OMat, 2 runs (216 to 693 atoms): 58 to 65 s each on 16 vCPUs (AMD EPYC).", "PBEsol relaxation of the defect in the dipole's cell, with a search for lower electronic states, in our DFT code, 2 runs (693 atoms): 175 to 308 s each on one H200.", "PBEsol relaxation of the defect in the dipole's cell, with a search for lower electronic states, in our DFT code, 3 runs (693 atoms): 136 to 186 s each on one H100.", "PBEsol single point of the host alone in the dipole's cell, on a finer mesh, in our DFT code, 2 runs (693 atoms): 77 to 105 s each on one H100.", "PBEsol single point of the defect in the dipole's cell, on a finer mesh, in our DFT code, 3 runs (693 atoms): 88 to 283 s each on one H100.", "PBEsol single point of the defect in the dipole's cell, on a finer mesh, in our DFT code, which lacked memory, which ended unfinished: 551 s on 32 vCPUs (AMD EPYC).", "r²SCAN single point of the defect in the dipole's cell, with a search for lower electronic states, in our DFT code (693 atoms): 163 s on one H100.", "r²SCAN single point of the host alone in the dipole's cell, with a search for lower electronic states, in our DFT code (693 atoms): 254 s on one H200.", "RPBE single point of the defect in the dipole's cell, with a search for lower electronic states, in our DFT code (693 atoms): 115 s on one H100.", "RPBE single point of the host alone in the dipole's cell, with a search for lower electronic states, in our DFT code (693 atoms): 140 s on one H200.", "PBEsol relaxation of the host alone in the perfect supercell, with a search for lower electronic states, in our DFT code (216 atoms): 1,036 s on 8 vCPUs (AMD EPYC).", "PBEsol relaxation of the defect in the perfect supercell, with a search for lower electronic states, in our DFT code, which lacked memory, which ended unfinished: 1,067 s on 8 vCPUs (AMD EPYC).", "PBEsol relaxation of the defect in the perfect supercell, with a search for lower electronic states, in our DFT code (216 atoms): 580 s on 16 vCPUs (AMD EPYC).", "PBEsol single point of the host alone in the perfect supercell, on a finer mesh, in our DFT code (216 atoms): 25 s on one H200.", "PBEsol single point of the defect in the perfect supercell, on a finer mesh, in our DFT code (216 atoms): 47 s on one H200.", "r²SCAN single point of the defect in the perfect supercell, with a search for lower electronic states, in our DFT code (216 atoms): 1,110 s on 8 vCPUs (AMD EPYC).", "r²SCAN single point of the host alone in the perfect supercell, with a search for lower electronic states, in our DFT code (216 atoms): 1,299 s on 8 vCPUs (AMD EPYC).", "RPBE single point of the defect in the perfect supercell, with a search for lower electronic states, in our DFT code (216 atoms): 812 s on 8 vCPUs (AMD EPYC).", "RPBE single point of the host alone in the perfect supercell, with a search for lower electronic states, in our DFT code (216 atoms): 767 s on 8 vCPUs (AMD EPYC)."]}